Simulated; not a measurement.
{"material": "Immm Sr₂PdO₃(101) on I4₁/amd ZrSiO₄(100)", "family": "junctions of semiconductors and insulators", "design": {"substrate": "ZrSiO4", "film": "Sr2PdO3", "fit": 1}, "method": "One abrupt interface between two stoichiometric slabs in vacuum, at 0 K, with the film strained to the substrate. Indices are on the axes of each space group's standard setting. Each crystal was relaxed beforehand in r²SCAN+rVV10 in VASP. The learned potential PET-MAD ranked its faces and endings, and with D3 chose the arrangement, and but for magnetic metals and some other magnets set the film's thinning and inner displacements and each slab's far face, which DFT holds as they are. r²SCAN+rVV10 in our DFT code (PAW, 480 eV, dipole correction) relaxed up to 6 Å on each side of the interface, and the same atoms of each slab alone, for up to three pairs of endings. The values are those of the pair with the highest work of separation less the cost of its two cuts, which is the potential's less what the bare slabs gain in DFT. Band edges are those of the unstrained bulk crystals in HSE06, plus any spin–orbit shift from r²SCAN in VASP, lined up by the atoms' potentials in each slab's middle, and followed to the interface along any field there.", "check_against_measurements": {"summary": "The valence offsets were compared with published measurements on 103 pairs, whatever face was measured, and the conduction offsets on 40, many of them derived from measured gaps. They were 0.91 and 0.93 eV off (root mean square). Half of the valence offsets were within 0.38 eV, but 19 missed by over 1 eV, and the worst by 3.9 eV. Sorted afterwards, those with a face that is said to be made neutral by a partly filled plane, or with a warning of a field, did no better than predicting no change, and those with a gap of over 6 eV were about 1.2 eV off. The work and the dipole are unchecked. About a fifth of the library was added after this comparison: most of its magnets, ordered alloys and semimetals, every crystal of over 24 atoms, and those with Pr, Nd or a noble gas.", "properties": {"valence offset": {"bar": "missed, with a mean error in a change of 0.92 eV, against a bar of 0.35 and 1.76 for predicting no change", "least_change_taken_as_resolved": "0.95 eV"}, "conduction offset": {"bar": "missed, with a mean error in a change of 0.70 eV, against a bar of 0.35 and 1.42 for predicting no change", "least_change_taken_as_resolved": "0.95 eV"}}}, "known_limit": "Our DFT code often warns that a k-mesh, which is shifted off Γ, lacks the crystal's symmetry. For 107 bulk crystals with that warning, the HSE06 gaps were within 0.1 eV of VASP's. Its effect on the slabs is untested.", "warnings": ["Nothing tests how far the two crystals would react in time, or whether this interface could be grown. Other faces, endings or oxygen contents can give very different values."], "caution": "Some of these results are doubtful; see the notes after them.", "substrate": {"formula": "ZrSiO4", "space_group": "I4_1/amd", "lattice_lengths_A": [6.605, 6.605, 5.99], "face": "(100)", "cells_in_the_ending": 1, "outer_planes_before_relaxing": "O₂, Zr₂Si₂O₄ at 1.2 Å, O₂ at 2.4 Å", "on_the_relaxed_bare_face": "each element's outermost atom lies at a depth of 0.0 Å for O, 1.1 Å for Si and 1.2 Å for Zr", "hse06_gap_eV": 6.49, "r2scan_rvv10_gap_without_spin_orbit_coupling_eV": 5.27, "spin_orbit_coupling_included": true, "bare_ionisation_energy_eV": 9.01, "bare_electron_affinity_eV": 2.52}, "film": {"formula": "Sr2PdO3", "space_group": "Immm", "lattice_lengths_A": [3.518, 3.992, 12.779], "face": "(101)", "cells_in_the_ending": 1, "outer_planes_before_relaxing": "Sr, O at 0.7 Å, PdO at 1.2 Å, O at 1.7 Å", "on_the_relaxed_bare_face": "each element's outermost atom lies at a depth of 0.0 Å for Sr, 0.6 Å for O and 0.9 Å for Pd", "note": "The lattice lengths are the unstrained crystal's, and the bare levels the strained film's.", "hse06_gap_eV": 2.03, "r2scan_rvv10_gap_without_spin_orbit_coupling_eV": 0.57, "spin_orbit_coupling_included": true, "bare_ionisation_energy_eV": 3.2, "bare_electron_affinity_eV": 1.17}, "fit": "3 cells of Sr₂PdO₃(101) on 2 of ZrSiO₄(100), with [13-1] along [01-1], in 79.1 Å² and 270 atoms; the film is strained by +0.0% and −0.3% in the plane and +0.2% along its normal", "values": {"valence_offset_eV": 2.87, "conduction_offset_eV": -1.59, "work_of_separation_J_per_m2": 0.8, "shortest_distance_across_A": 1.93, "interface_dipole_eV": -2.94, "alignment": "straddling (type I), with the lower conduction edge in Sr₂PdO₃ and the higher valence edge in Sr₂PdO₃"}, "standard_errors": {}, "definitions": {"valence_offset_eV": "The film's valence edge less the substrate's.", "conduction_offset_eV": "The film's conduction edge less the substrate's.", "work_of_separation_J_per_m2": "The energy to part the interface into two relaxed slabs, with the film still strained.", "shortest_distance_across_A": "The shortest distance between an atom of the substrate and one of the film.", "interface_dipole_eV": "How far joining raises the film's levels against the substrate's, from where a common vacuum level puts them."}, "search": ["the learned potential PET-MAD, with D3's dispersion, relaxed 32 placings, and has a work of separation of 0.87 J/m² for this one", "ZrSiO₄ ends, before relaxing and in one cell of its face, in O₂, Zr₂Si₂O₄ at 1.2 Å, O₂ at 2.4 Å", "Sr₂PdO₃ ends, before relaxing and in one cell of its face, in Sr, O at 0.7 Å, PdO at 1.2 Å, O at 1.7 Å"], "other_endings": [], "bonding": "shortest distance across 1.93 Å (O–Zr, the film's atom first); contacts within 1.17 times their covalent radii and 0.7 Å of both atoms' shortest: O–Zr 1.3 per nm² at 1.93 Å, Sr–O 8.8 per nm² at 2.46–3.02 Å", "structure": {"cell_A": [[5.99, 6.605, 0.0], [-5.99, 6.605, 0.0], [0.0, 0.0, 57.6]], "symbols": "O O Zr Zr Si Si O O O O O O O O Zr Zr Si Si O O O O O O O O Zr Zr Si Si O O O O O O O O Zr Zr Si Si O O O O O O O O Zr Zr Si Si O O O O O O O O Zr Zr Si Si O O O O O O O O Zr Zr Si Si O O O O O O O O Zr Zr Si Si O O O O O O O O Zr Zr Si Si O O O O O O O O Zr Zr Si Si O O O O O O O O Zr Zr Si Si O O O O O O O O Zr Zr Si Si O O O O O O Sr O Pd O O Sr Sr O Pd O O Sr Sr O Pd O O Sr Sr O Pd O O Sr Sr O Pd O O Sr Sr O Pd O O Sr Sr O Pd O O Sr Sr O Pd O O Sr Sr O Pd O O Sr Sr O Pd O O Sr Sr O Pd O O Sr Sr O Pd O O Sr Sr O Pd O O Sr Sr O Pd O O Sr Sr O Pd O O Sr Sr O Pd O O Sr Sr O Pd O O Sr Sr O Pd O O Sr Sr O Pd O O Sr Sr O Pd O O Sr Sr O Pd O O Sr", "substrate_atoms": 144, "positions_from_the_learned_potential_A": [[-1.24, 9.91, 7.21], [-0.26, 6.6, 7.2], [-4.56, 6.6, 8.42], [-2.92, 9.91, 8.43], [-0.03, 3.3, 8.26], [-1.47, 6.6, 8.26], [1.11, 2.11, 8.25], [-2.6, 7.79, 8.25], [1.11, 4.49, 8.25], [3.39, 5.41, 8.25], [-0.49, 6.6, 9.61], [-1.01, 9.91, 9.61], [-4.09, 6.6, 10.46], [2.59, 3.3, 10.46], [-1.48, 9.91, 11.68], [5.97, 6.61, 11.68], [-3.0, 6.6, 11.68], [1.51, 3.3, 11.68], [4.06, 5.38, 11.68], [0.44, 4.52, 11.68], [-1.93, 7.83, 11.68], [0.44, 2.08, 11.68], [2.57, 3.3, 12.9], [-4.07, 6.61, 12.9], [-1.07, 9.91, 13.76], [-0.42, 6.61, 13.76], [-4.49, 6.61, 14.98], [2.99, 3.3, 14.98], [0.0, 3.3, 14.98], [-1.5, 6.61, 14.98], [1.07, 2.08, 14.98], [-2.57, 7.82, 14.98], [1.07, 4.52, 14.98], [3.42, 5.39, 14.98], [-0.42, 6.61, 16.2], [-1.07, 9.91, 16.2], [-4.07, 6.61, 17.07], [2.57, 3.3, 17.07], [-1.5, 9.91, 18.28], [0.0, 0.0, 18.28], [-2.99, 6.61, 18.28], [1.5, 3.3, 18.28], [4.07, 5.39, 18.28], [0.42, 4.52, 18.28], [-1.92, 7.82, 18.28], [0.42, 2.08, 18.28], [2.57, 3.3, 19.5], [-4.07, 6.61, 19.5], [-1.07, 9.91, 20.37], [-0.42, 6.61, 20.37], [-4.47, 6.6, 21.53], [2.98, 3.31, 21.54], [0.0, 3.3, 21.57], [-1.49, 6.6, 21.58], [1.06, 2.08, 21.61], [-2.55, 7.83, 21.61], [1.07, 4.52, 21.58], [3.43, 5.39, 21.58], [-0.42, 6.58, 22.82], [-1.08, 9.94, 22.82], [-4.02, 6.57, 23.66], [2.53, 3.33, 23.66], [-1.56, 9.88, 24.81], [-5.92, 6.63, 24.79], [-3.03, 6.6, 24.97], [1.54, 3.3, 24.98], [4.14, 5.44, 25.15], [0.38, 4.48, 25.12], [-1.92, 7.81, 24.95], [0.42, 2.09, 24.96], [2.71, 3.38, 26.08], [1.78, 6.59, 26.08], [-1.24, 3.3, 7.21], [5.73, 6.6, 7.2], [1.43, 6.6, 8.42], [-2.92, 3.3, 8.43], [-0.03, 9.91, 8.26], [4.52, 6.6, 8.26], [1.11, 8.72, 8.25], [3.39, 7.79, 8.25], [1.11, 11.1, 8.25], [-2.6, 5.41, 8.25], [5.5, 6.6, 9.61], [-1.01, 3.3, 9.61], [1.9, 6.6, 10.46], [2.59, 9.91, 10.46], [-1.48, 3.3, 11.68], [-0.02, 6.61, 11.68], [2.99, 6.6, 11.68], [1.51, 9.91, 11.68], [-1.93, 5.38, 11.68], [0.44, 11.13, 11.68], [4.06, 7.83, 11.68], [0.44, 8.69, 11.68], [2.57, 9.91, 12.9], [1.92, 6.61, 12.9], [-1.07, 3.3, 13.76], [5.57, 6.61, 13.76], [1.5, 6.61, 14.98], [-2.99, 3.3, 14.98], [0.0, 9.91, 14.98], [4.49, 6.61, 14.98], [1.07, 8.69, 14.98], [3.42, 7.82, 14.98], [1.07, 11.13, 14.98], [-2.57, 5.39, 14.98], [5.57, 6.61, 16.2], [-1.07, 3.3, 16.2], [1.92, 6.61, 17.07], [2.57, 9.91, 17.07], [-1.5, 3.3, 18.28], [0.0, 6.61, 18.28], [2.99, 6.61, 18.28], [1.5, 9.91, 18.28], [-1.92, 5.39, 18.28], [0.42, 11.13, 18.28], [4.07, 7.82, 18.28], [0.42, 8.69, 18.28], [2.57, 9.91, 19.5], [1.92, 6.61, 19.5], [-1.07, 3.3, 20.37], [5.57, 6.61, 20.37], [1.52, 6.6, 21.55], [2.98, 9.91, 21.54], [-0.0, 9.91, 21.57], [4.49, 6.6, 21.57], [1.06, 8.69, 21.61], [3.43, 7.83, 21.61], [1.06, 11.13, 21.58], [-2.56, 5.39, 21.59], [5.57, 6.58, 22.81], [-1.07, 3.33, 22.81], [1.98, 6.55, 23.67], [2.51, 9.96, 23.64], [-1.55, 3.28, 24.79], [0.05, 6.63, 24.83], [2.97, 6.61, 24.99], [1.52, 9.91, 24.96], [-1.88, 5.42, 25.11], [0.37, 11.08, 25.13], [4.09, 7.82, 24.95], [0.41, 8.7, 24.92], [2.71, 9.94, 26.04], [-4.2, 6.53, 26.08], [1.31, 1.91, 50.4], [1.32, 4.16, 49.77], [1.31, 6.14, 49.49], [3.31, 6.34, 49.29], [-2.68, 8.21, 49.03], [3.31, 4.02, 48.24], [-4.68, 7.54, 47.14], [1.31, 3.29, 46.47], [1.31, 5.24, 45.92], [3.31, 5.32, 46.04], [-2.68, 7.24, 45.45], [-2.68, 9.61, 44.79], [3.31, 6.61, 43.79], [1.31, 2.37, 43.14], [1.31, 4.34, 42.59], [3.31, 4.34, 42.59], [1.31, 6.31, 42.05], [-2.68, 8.68, 41.39], [3.31, 5.68, 40.39], [-4.68, 8.04, 39.74], [1.31, 3.41, 39.19], [-2.68, 10.02, 39.19], [1.31, 5.38, 38.65], [-2.68, 7.75, 37.99], [3.31, 4.75, 36.99], [3.31, 7.11, 36.34], [1.31, 2.48, 35.79], [-2.68, 9.09, 35.79], [1.31, 4.45, 35.25], [1.31, 6.81, 34.59], [3.31, 3.82, 33.59], [3.32, 6.2, 32.95], [1.31, 1.59, 32.48], [-2.68, 8.09, 32.35], [1.32, 3.54, 31.96], [1.33, 5.87, 31.24], [-2.64, 9.43, 30.13], [3.36, 5.24, 29.42], [-0.68, 7.27, 28.82], [-2.68, 7.12, 29.12], [1.3, 2.67, 28.77], [1.42, 4.89, 27.96], [-0.68, 8.52, 50.4], [-0.68, 10.76, 49.77], [5.31, 6.14, 49.49], [-4.68, 6.34, 49.29], [1.31, 8.21, 49.03], [1.31, 10.62, 48.24], [-0.69, 7.54, 47.14], [-0.68, 9.89, 46.47], [-0.68, 11.85, 45.92], [-4.68, 5.32, 46.04], [1.31, 7.24, 45.45], [1.31, 9.61, 44.79], [-4.68, 6.61, 43.79], [-0.69, 8.98, 43.14], [-0.69, 10.95, 42.59], [1.31, 10.95, 42.59], [5.3, 6.31, 42.05], [1.31, 8.68, 41.39], [-4.68, 5.68, 40.39], [-0.69, 8.04, 39.74], [-0.69, 10.02, 39.19], [1.31, 10.02, 39.19], [-0.69, 11.99, 38.65], [1.31, 7.75, 37.99], [1.31, 11.36, 36.99], [-4.68, 7.11, 36.34], [-0.69, 9.09, 35.79], [1.31, 9.09, 35.79], [-0.69, 11.06, 35.25], [5.3, 6.81, 34.59], [1.31, 10.43, 33.59], [-4.68, 6.2, 32.95], [-0.69, 8.19, 32.47], [1.31, 8.1, 32.38], [-0.69, 10.14, 31.91], [5.31, 5.9, 31.18], [1.26, 9.43, 30.15], [-4.74, 5.24, 29.43], [3.3, 7.32, 28.99], [1.3, 7.11, 29.18], [-0.68, 9.25, 28.5], [-0.68, 11.51, 27.96], [3.31, 8.52, 50.4], [-2.68, 4.16, 49.77], [-2.68, 6.14, 49.49], [-0.69, 6.34, 49.29], [-0.68, 1.61, 49.03], [-0.68, 4.02, 48.24], [3.31, 7.54, 47.14], [-2.68, 3.29, 46.47], [-2.68, 5.24, 45.92], [-0.69, 5.32, 46.04], [5.3, 7.24, 45.45], [-0.69, 3.0, 44.79], [-0.69, 6.61, 43.79], [3.31, 8.98, 43.14], [-2.68, 4.34, 42.59], [-0.69, 4.34, 42.59], [-2.68, 6.31, 42.05], [-0.69, 2.07, 41.39], [-0.69, 5.68, 40.39], [3.31, 8.04, 39.74], [-2.68, 3.41, 39.19], [-0.69, 3.41, 39.19], [-2.68, 5.38, 38.65], [-0.69, 1.14, 37.99], [-0.69, 4.75, 36.99], [-0.69, 7.11, 36.34], [3.31, 9.09, 35.79], [-0.69, 2.48, 35.79], [-2.68, 4.45, 35.25], [-2.68, 6.81, 34.59], [-0.69, 3.82, 33.59], [-0.69, 6.2, 32.95], [3.31, 8.2, 32.48], [-0.69, 1.5, 32.33], [-2.69, 3.54, 31.97], [-2.69, 5.87, 31.22], [-0.69, 2.88, 30.15], [-0.7, 5.23, 29.3], [-4.69, 7.33, 29.01], [5.29, 7.11, 28.91], [3.3, 9.29, 28.81], [-2.81, 4.92, 27.96]], "relaxed_positions_A": [[-1.24, 9.91, 7.21], [-0.26, 6.6, 7.2], [-4.56, 6.6, 8.42], [-2.92, 9.91, 8.43], [-0.03, 3.3, 8.26], [-1.47, 6.6, 8.26], [1.11, 2.11, 8.25], [-2.6, 7.79, 8.25], [1.11, 4.49, 8.25], [3.39, 5.41, 8.25], [-0.49, 6.6, 9.61], [-1.01, 9.91, 9.61], [-4.09, 6.6, 10.46], [2.59, 3.3, 10.46], [-1.48, 9.91, 11.68], [5.97, 6.61, 11.68], [-3.0, 6.6, 11.68], [1.51, 3.3, 11.68], [4.06, 5.38, 11.68], [0.44, 4.52, 11.68], [-1.93, 7.83, 11.68], [0.44, 2.08, 11.68], [2.57, 3.3, 12.9], [-4.07, 6.61, 12.9], [-1.07, 9.91, 13.76], [-0.42, 6.61, 13.76], [-4.49, 6.61, 14.98], [2.99, 3.3, 14.98], [0.0, 3.3, 14.98], [-1.5, 6.61, 14.98], [1.07, 2.08, 14.98], [-2.57, 7.82, 14.98], [1.07, 4.52, 14.98], [3.42, 5.39, 14.98], [-0.42, 6.61, 16.2], [-1.07, 9.91, 16.2], [-4.07, 6.61, 17.07], [2.57, 3.3, 17.07], [-1.5, 9.91, 18.28], [0.0, 0.0, 18.28], [-2.99, 6.61, 18.28], [1.5, 3.3, 18.28], [4.07, 5.39, 18.28], [0.42, 4.52, 18.28], [-1.92, 7.82, 18.28], [0.42, 2.08, 18.28], [2.57, 3.3, 19.5], [-4.07, 6.61, 19.5], [-1.07, 9.91, 20.37], [-0.42, 6.61, 20.37], [-4.48, 6.6, 21.55], [3.01, 3.3, 21.66], [0.01, 3.3, 21.57], [-1.5, 6.6, 21.58], [1.04, 2.06, 21.58], [-2.57, 7.81, 21.59], [1.05, 4.53, 21.55], [3.41, 5.4, 21.55], [-0.42, 6.56, 22.81], [-1.12, 9.93, 22.85], [-4.03, 6.59, 23.64], [2.37, 3.33, 23.63], [-1.47, 9.82, 25.4], [-5.95, 6.61, 24.77], [-3.05, 6.63, 24.96], [1.47, 3.31, 24.96], [4.17, 5.47, 25.33], [0.3, 4.49, 25.12], [-1.92, 7.81, 24.95], [0.35, 2.09, 24.98], [2.54, 3.42, 26.14], [1.76, 6.6, 26.07], [-1.24, 3.3, 7.21], [5.73, 6.6, 7.2], [1.43, 6.6, 8.42], [-2.92, 3.3, 8.43], [-0.03, 9.91, 8.26], [4.52, 6.6, 8.26], [1.11, 8.72, 8.25], [3.39, 7.79, 8.25], [1.11, 11.1, 8.25], [-2.6, 5.41, 8.25], [5.5, 6.6, 9.61], [-1.01, 3.3, 9.61], [1.9, 6.6, 10.46], [2.59, 9.91, 10.46], [-1.48, 3.3, 11.68], [-0.02, 6.61, 11.68], [2.99, 6.6, 11.68], [1.51, 9.91, 11.68], [-1.93, 5.38, 11.68], [0.44, 11.13, 11.68], [4.06, 7.83, 11.68], [0.44, 8.69, 11.68], [2.57, 9.91, 12.9], [1.92, 6.61, 12.9], [-1.07, 3.3, 13.76], [5.57, 6.61, 13.76], [1.5, 6.61, 14.98], [-2.99, 3.3, 14.98], [0.0, 9.91, 14.98], [4.49, 6.61, 14.98], [1.07, 8.69, 14.98], [3.42, 7.82, 14.98], [1.07, 11.13, 14.98], [-2.57, 5.39, 14.98], [5.57, 6.61, 16.2], [-1.07, 3.3, 16.2], [1.92, 6.61, 17.07], [2.57, 9.91, 17.07], [-1.5, 3.3, 18.28], [0.0, 6.61, 18.28], [2.99, 6.61, 18.28], [1.5, 9.91, 18.28], [-1.92, 5.39, 18.28], [0.42, 11.13, 18.28], [4.07, 7.82, 18.28], [0.42, 8.69, 18.28], [2.57, 9.91, 19.5], [1.92, 6.61, 19.5], [-1.07, 3.3, 20.37], [5.57, 6.61, 20.37], [1.52, 6.59, 21.58], [2.96, 9.91, 21.56], [-0.04, 9.91, 21.64], [4.48, 6.6, 21.56], [1.05, 8.68, 21.61], [3.43, 7.83, 21.6], [1.06, 11.12, 21.58], [-2.56, 5.38, 21.57], [5.56, 6.56, 22.8], [-1.08, 3.33, 22.8], [2.0, 6.48, 23.67], [2.53, 9.97, 23.63], [-1.56, 3.29, 24.79], [0.03, 6.64, 24.82], [2.97, 6.58, 25.0], [1.54, 9.91, 24.94], [-1.92, 5.44, 25.1], [0.43, 11.11, 25.09], [4.07, 7.8, 24.89], [0.49, 8.67, 24.88], [2.73, 9.93, 26.03], [-4.22, 6.59, 26.07], [1.23, 2.11, 50.39], [1.23, 4.35, 49.76], [1.23, 6.34, 49.49], [3.22, 6.54, 49.28], [-2.77, 8.41, 49.03], [3.23, 4.21, 48.24], [-4.76, 7.74, 47.14], [1.23, 3.48, 46.47], [1.23, 5.44, 45.91], [3.22, 5.52, 46.03], [-2.77, 7.44, 45.44], [-2.77, 9.8, 44.79], [3.22, 6.81, 43.79], [1.23, 2.57, 43.13], [1.23, 4.54, 42.59], [3.22, 4.54, 42.59], [1.23, 6.51, 42.04], [-2.77, 8.87, 41.39], [3.22, 5.88, 40.39], [-4.76, 8.24, 39.73], [1.23, 3.61, 39.19], [-2.77, 10.21, 39.19], [1.23, 5.58, 38.64], [-2.77, 7.94, 37.99], [3.22, 4.95, 36.99], [3.22, 7.31, 36.34], [1.23, 2.68, 35.79], [-2.77, 9.28, 35.79], [1.23, 4.65, 35.25], [1.23, 7.01, 34.59], [3.22, 4.02, 33.59], [3.22, 6.38, 32.9], [1.22, 1.76, 32.37], [-2.77, 8.34, 32.44], [1.25, 3.75, 31.89], [1.23, 6.11, 31.18], [-2.85, 9.65, 30.17], [3.24, 5.42, 29.39], [-0.8, 7.46, 28.51], [-2.76, 7.4, 29.08], [1.17, 2.88, 28.79], [1.33, 5.03, 27.91], [-0.77, 8.71, 50.39], [-0.76, 10.96, 49.76], [5.22, 6.34, 49.49], [-4.76, 6.54, 49.28], [1.23, 8.41, 49.03], [1.23, 10.82, 48.24], [-0.77, 7.74, 47.14], [-0.77, 10.09, 46.47], [-0.77, 12.04, 45.91], [-4.76, 5.52, 46.03], [1.23, 7.44, 45.44], [1.23, 9.8, 44.79], [-4.76, 6.81, 43.79], [-0.77, 9.17, 43.13], [-0.77, 11.14, 42.59], [1.23, 11.14, 42.59], [5.22, 6.51, 42.04], [1.23, 8.87, 41.39], [-4.76, 5.88, 40.39], [-0.77, 8.24, 39.73], [-0.77, 10.21, 39.19], [1.23, 10.21, 39.19], [-0.77, 12.18, 38.64], [1.23, 7.94, 37.99], [1.23, 11.55, 36.99], [-4.76, 7.31, 36.34], [-0.77, 9.28, 35.79], [1.23, 9.28, 35.79], [-0.77, 11.25, 35.25], [5.22, 7.01, 34.59], [1.23, 10.62, 33.59], [-4.77, 6.38, 32.9], [-0.77, 8.35, 32.32], [1.22, 8.35, 32.46], [-0.78, 10.31, 31.76], [5.21, 6.1, 31.27], [1.29, 9.66, 30.21], [-4.82, 5.4, 29.39], [3.19, 7.52, 28.95], [1.17, 7.44, 29.09], [-0.95, 9.54, 27.23], [-0.79, 11.96, 27.97], [3.22, 8.71, 50.39], [-2.76, 4.35, 49.76], [-2.77, 6.34, 49.49], [-0.77, 6.54, 49.28], [-0.77, 1.81, 49.03], [-0.77, 4.21, 48.24], [3.22, 7.74, 47.14], [-2.76, 3.48, 46.47], [-2.77, 5.44, 45.91], [-0.77, 5.52, 46.03], [5.22, 7.44, 45.44], [-0.77, 3.2, 44.79], [-0.77, 6.81, 43.79], [3.22, 9.17, 43.13], [-2.77, 4.54, 42.59], [-0.77, 4.54, 42.59], [-2.77, 6.51, 42.04], [-0.77, 2.27, 41.39], [-0.77, 5.88, 40.39], [3.22, 8.24, 39.73], [-2.77, 3.61, 39.19], [-0.77, 3.61, 39.19], [-2.77, 5.58, 38.64], [-0.77, 1.34, 37.99], [-0.77, 4.95, 36.99], [-0.77, 7.31, 36.34], [3.22, 9.28, 35.79], [-0.77, 2.68, 35.79], [-2.77, 4.65, 35.25], [-2.77, 7.01, 34.59], [-0.77, 4.02, 33.59], [-0.77, 6.38, 32.87], [3.22, 8.37, 32.38], [-0.77, 1.77, 32.51], [-2.79, 3.75, 31.91], [-2.78, 6.11, 31.18], [-0.79, 3.09, 30.19], [-0.79, 5.57, 29.26], [-4.78, 7.51, 28.97], [5.19, 7.4, 29.25], [3.23, 9.52, 28.81], [-2.91, 5.09, 27.88]], "largest_force_eV_per_A": 0.133}, "notes_on_the_results": {"warnings": ["The joined cell has rearranged, moving an atom of O in Sr₂PdO₃ by 1.2 Å, and another search could end elsewhere."]}, "run_times": ["structure search with the learned potential PET-MAD and D3 (270 atoms): 1,441 s on 16 vCPUs (AMD EPYC).", "r²SCAN+rVV10 potentials and edges of a bulk crystal in our DFT code, 2 runs (6 to 12 atoms): 5 s each on 16 vCPUs (AMD EPYC).", "HSE06 band edges of a bulk crystal in our DFT code, 2 runs (6 to 12 atoms): 9 to 12 s each on 16 vCPUs (AMD EPYC).", "r²SCAN+rVV10 relaxation of a slab in our DFT code, 3 runs (126 to 270 atoms): 65 to 3,141 s each on 16 vCPUs (Intel Xeon).", "r²SCAN+rVV10 single point of a slab in our DFT code (270 atoms): 470 s on 60 vCPUs (Intel Xeon).", "r²SCAN+rVV10 single point of a slab in our DFT code, 2 runs (126 to 144 atoms): 187 to 226 s each on 16 vCPUs (Intel Xeon)."]}